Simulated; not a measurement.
{"material": "I4/mcm Ta₅Ge₃(110) on R-3 MgPdF₆(01-12)", "family": "metals on semiconductors and insulators", "design": {"substrate": "MgPdF6", "film": "Ta5Ge3", "fit": 1}, "method": "One abrupt interface between two stoichiometric slabs in vacuum, at 0 K, with the film strained to the substrate. Indices are on the axes of each space group's standard setting. Each crystal was relaxed beforehand in r²SCAN+rVV10 in VASP. The learned potential PET-MAD ranked its faces and endings, and with D3 chose the arrangement, and but for magnetic metals and some other magnets set the film's thinning and inner displacements and each slab's far face, which DFT holds as they are. r²SCAN+rVV10 in our DFT code (PAW, 480 eV, dipole correction) relaxed up to 6 Å on each side of the interface, and the same atoms of each slab alone, for up to three pairs of endings. The values are those of the pair with the highest work of separation less the cost of its two cuts, which is the potential's less what the bare slabs gain in DFT. Band edges are those of the unstrained bulk crystals in HSE06, plus any spin–orbit shift from r²SCAN in VASP, lined up by the atoms' potentials in each slab's middle, and followed to the interface along any field there.", "check_against_measurements": {"summary": "The barriers were compared with published measurements on 249 pairs, whatever face was measured and with a pair's two barriers related by its measured gap, and were 0.45 eV off for electrons and 0.53 for holes (root mean square), with the largest misses on wide gaps. Their differences between two substrates under one metal beat predicting none, though for electrons only narrowly without the gaps of over 5 eV, but those between two metals on one substrate didn't: they were 0.44 eV off against 0.38, though 70% of those measured at 0.2 eV or more had the right sign. The works were compared with those of 62 pairs, mostly from liquid drops on ceramics or glass and then raised by 28% (the median by which the solid metals' calculated surface energies exceed their liquids' measured surface tensions), and were 0.76 J/m² too high on average, most of all on nitrides, SiC and diamond, and their differences were worse than predicting none (1.04 against 0.54 J/m²). The dipole is unchecked. Where two metals' barriers were calculated to differ by 0.65 eV or more, the measured difference was typically a third of that, so a ranking of metals is the calculation's, and may not hold in real contacts. The 25 electron barriers that were calculated at 0.6 eV or less, with 1.5 eV or more for holes, were 0.5 eV too low on average. About a fifth of the library was added after this comparison: most of its magnets, ordered alloys and semimetals, every crystal of over 24 atoms, and those with Pr, Nd or a noble gas. Eleven electron barriers with those metals, seven of them Cr's, were then 0.77 eV off, or 0.43 without Cr on BN, which was 2.2 eV too low. Three more were stopped unfinished.", "properties": {"electron barrier": {"bar": "missed, with an error in a change of substrate of 0.63 eV, against a bar of 0.40 and 1.31 for predicting no change", "least_change_taken_as_resolved": "0.65 eV"}, "hole barrier": {"bar": "missed, with an error in a change of substrate of 0.80 eV, against a bar of 0.40 and 1.71 for predicting no change", "least_change_taken_as_resolved": "0.8 eV"}}, "failed": {"a barrier's change between two metals on one substrate": "an error of 0.44 eV, against a bar of 0.40 and 0.38 for predicting no change", "work of separation": "an error in a change of 1.04 J/m², against a bar of 0.45 and 0.54 for predicting no change"}}, "known_limit": "Against measurements of liquid metals on crystals with a gap, this method's works of separation did worse than predicting no change. They are those of ideal, clean faces, and can be many times the measured ones, above all on diamond, SiC and nitrides. Our DFT code often warns that a k-mesh, which is shifted off Γ, lacks the crystal's symmetry. For 107 bulk crystals with that warning, the HSE06 gaps were within 0.1 eV of VASP's. Its effect on the slabs is untested.", "warnings": ["Nothing tests how far the two crystals would react in time, or whether this interface could be grown. Other faces, endings or oxygen contents can give very different values."], "caution": "Some of these results are doubtful; see the notes after them.", "substrate": {"formula": "MgPdF6", "space_group": "R-3", "lattice_lengths_A": [4.859, 4.859, 13.521], "face": "(01-12)", "cells_in_the_ending": 1, "outer_planes_before_relaxing": "F, F₂ at 1.2 Å, MgPd at 1.8 Å, F₂ at 2.3 Å (the cut goes through a plane of F₂, and leaves it partly filled, with F)", "on_the_relaxed_bare_face": "each element's outermost atom lies at a depth of 0.0 Å for F, 1.7 Å for Pd and 1.9 Å for Mg", "hse06_gap_eV": 4.24, "r2scan_rvv10_gap_without_spin_orbit_coupling_eV": 2.47, "spin_orbit_coupling_included": true, "bare_ionisation_energy_eV": 11.01, "bare_electron_affinity_eV": 6.77}, "film": {"formula": "Ta5Ge3", "space_group": "I4/mcm", "lattice_lengths_A": [10.078, 10.078, 5.142], "face": "(110)", "cells_in_the_ending": 1, "outer_planes_before_relaxing": "Ta₂Ge, Ta₂ at 1.1 Å, Ta₂Ge₂ at 2.5 Å", "on_the_relaxed_bare_face": "each element's outermost atom lies at a depth of 0.0 Å for Ge and 0.1 Å for Ta", "note": "The lattice lengths are the unstrained crystal's, and the bare levels the strained film's.", "bare_work_function_eV": 4.1}, "fit": "2 cells of Ta₅Ge₃(110) on 3 of MgPdF₆(01-12), with [001] along [01-1-1], in 77.4 Å² and 208 atoms; the film is strained by +3.2% and +2.3% in the plane and −1.5% along its normal", "values": {"electron_barrier_eV": 0.75, "hole_barrier_eV": 3.49, "work_of_separation_J_per_m2": 4.94, "shortest_distance_across_A": 1.94, "interface_dipole_eV": -3.42}, "standard_errors": {}, "definitions": {"electron_barrier_eV": "The substrate's conduction edge less the Fermi level.", "hole_barrier_eV": "The Fermi level less the substrate's valence edge.", "work_of_separation_J_per_m2": "The energy to part the interface into two relaxed slabs, with the film still strained.", "shortest_distance_across_A": "The shortest distance between an atom of the substrate and one of the film.", "interface_dipole_eV": "How far joining raises the film's levels against the substrate's, from where a common vacuum level puts them."}, "search": ["the learned potential PET-MAD, with D3's dispersion, relaxed 32 placings of 3 pairs of endings, and has a work of separation of 5.35 J/m² for this one", "MgPdF₆ ends, before relaxing and in one cell of its face, in F, F₂ at 1.2 Å, MgPd at 1.8 Å, F₂ at 2.3 Å (the cut goes through a plane of F₂, and leaves it partly filled, with F)", "Ta₅Ge₃ ends, before relaxing and in one cell of its face, in Ta₂Ge, Ta₂ at 1.1 Å, Ta₂Ge₂ at 2.5 Å"], "other_endings": ["in the same DFT with Ta₅Ge₃ ending in Ge, Ta₂Ge at 1.1 Å, Ta₂ at 2.1 Å (the cut goes through a plane of Ge₂, and leaves it partly filled, with Ge), which ranks 1.28 J/m² behind: electron barrier 0.79 eV, hole barrier 3.45 eV, dipole −2.84 eV and work of separation 3.63 J/m², with a bare work function of 4.72 eV for Ta₅Ge₃ and Ge–F nearest across (its joined cell's furthest atom, of F, moved 3.48 Å; less sure, for a rearranged joined cell and the start of a reaction or of mixing)"], "bonding": "shortest distance across 1.94 Å (Ge–F, the film's atom first); contacts within 1.17 times their covalent radii and 0.7 Å of both atoms' shortest: Ge–F 1.3 per nm² at 1.94 Å, Ta–F 24.6 per nm² at 2.03–2.65 Å, Ta–Pd 1.3 per nm² at 2.50 Å", "structure": {"cell_A": [[0.0, 5.309, 0.0], [-14.577, 0.0, 0.0], [0.0, 0.0, 50.4]], "symbols": "F F F Mg Pd F F F F F F Mg Pd F F F F F F Mg Pd F F F F F F Mg Pd F F F F F F Mg Pd F F F F F F Mg Pd F F F F F F Mg Pd F F F F F F Mg Pd F F F F F F Mg Pd F F F F F F Mg Pd F F F F F F Mg Pd F F F F F F Mg Pd F F F F F F Mg Pd F F F F F F Mg Pd F F F F F F Mg Pd F F F F F F Mg Pd F F F F F F Mg Pd F F F F F F Mg Pd F F F Ge Ge Ta Ta Ge Ta Ta Ta Ta Ge Ge Ta Ta Ge Ta Ta Ge Ge Ta Ta Ge Ta Ta Ta Ta Ge Ge Ta Ta Ge Ta Ta Ge Ge Ta Ta Ge Ta Ta Ta Ta Ge Ge Ta Ta Ge Ta Ta Ge Ge Ta Ta Ge Ta Ta Ta Ta Ge Ge Ta Ta Ge Ta Ta", "substrate_atoms": 144, "positions_from_the_learned_potential_A": [[-5.55, 2.33, 7.55], [-8.17, 3.16, 8.74], [-8.84, 0.51, 8.74], [-7.37, 4.76, 9.49], [-9.71, 2.14, 9.27], [-5.69, 3.79, 9.79], [-6.39, 1.12, 9.78], [-9.0, 1.93, 11.09], [-8.09, 4.59, 11.26], [-5.76, 0.05, 12.39], [-6.48, 2.74, 12.41], [-9.71, 1.72, 12.93], [-7.3, 4.38, 12.99], [-8.11, 0.71, 13.51], [-8.84, 3.4, 13.53], [-6.55, 4.15, 14.73], [-5.59, 1.51, 14.8], [-8.16, 2.26, 16.0], [-8.9, 4.95, 16.02], [-7.29, 3.95, 16.55], [-9.72, 1.29, 16.55], [-5.68, 2.94, 17.08], [-6.42, 0.32, 17.1], [-8.98, 1.07, 18.3], [-8.02, 3.74, 18.37], [-5.73, 4.49, 19.57], [-6.47, 1.87, 19.59], [-9.72, 0.86, 20.12], [-7.29, 3.52, 20.12], [-8.11, 5.16, 20.66], [-8.84, 2.54, 20.67], [-6.55, 3.29, 21.88], [-5.59, 0.65, 21.94], [-8.16, 1.4, 23.15], [-8.9, 4.09, 23.16], [-7.33, 3.07, 23.61], [-9.72, 0.42, 23.7], [-5.62, 2.15, 24.32], [-6.29, 4.64, 24.4], [-9.08, 0.14, 25.54], [-7.76, 2.95, 25.49], [-5.09, 2.16, 27.03], [-5.88, 4.67, 27.1], [-8.95, 3.84, 26.61], [-6.7, 1.13, 27.43], [-7.68, 2.89, 28.09], [-8.18, 5.21, 28.04], [-6.48, 0.05, 29.89], [-0.69, 2.33, 7.55], [-3.31, 3.16, 8.74], [-3.98, 0.51, 8.74], [-2.51, 4.76, 9.49], [-4.85, 2.14, 9.27], [-0.84, 3.79, 9.79], [-1.54, 1.12, 9.78], [-4.14, 1.93, 11.09], [-3.23, 4.59, 11.26], [-0.9, 0.05, 12.39], [-1.62, 2.74, 12.41], [-4.85, 1.72, 12.93], [-2.44, 4.38, 12.99], [-3.25, 0.71, 13.51], [-3.99, 3.4, 13.53], [-1.69, 4.15, 14.73], [-0.74, 1.51, 14.8], [-3.3, 2.26, 16.0], [-4.04, 4.95, 16.02], [-2.43, 3.95, 16.55], [-4.86, 1.29, 16.55], [-0.82, 2.94, 17.08], [-1.56, 0.32, 17.1], [-4.12, 1.07, 18.3], [-3.17, 3.74, 18.37], [-0.87, 4.49, 19.57], [-1.61, 1.87, 19.59], [-4.86, 0.86, 20.12], [-2.43, 3.52, 20.12], [-3.25, 5.16, 20.66], [-3.99, 2.54, 20.67], [-1.69, 3.29, 21.88], [-0.74, 0.65, 21.94], [-3.3, 1.4, 23.15], [-4.04, 4.09, 23.16], [-2.4, 3.08, 23.67], [-4.83, 0.45, 23.69], [-0.81, 2.09, 24.36], [-1.54, 4.73, 24.32], [-4.07, 0.1, 25.42], [-3.13, 2.92, 25.54], [-14.57, 2.72, 27.95], [-2.18, 4.77, 27.99], [-4.97, 3.6, 25.75], [-2.53, 2.09, 27.7], [-5.15, 3.07, 29.41], [-4.4, 0.33, 29.04], [-14.56, 0.36, 29.06], [-10.4, 2.33, 7.55], [-13.02, 3.16, 8.74], [-13.7, 0.51, 8.74], [-12.23, 4.76, 9.49], [-14.57, 2.14, 9.27], [-10.55, 3.79, 9.79], [-11.25, 1.12, 9.78], [-13.86, 1.93, 11.09], [-12.95, 4.59, 11.26], [-10.62, 0.05, 12.39], [-11.34, 2.74, 12.41], [-14.57, 1.72, 12.93], [-12.16, 4.38, 12.99], [-12.97, 0.71, 13.51], [-13.7, 3.4, 13.53], [-11.41, 4.15, 14.73], [-10.45, 1.51, 14.8], [-13.02, 2.26, 16.0], [-13.76, 4.95, 16.02], [-12.15, 3.95, 16.55], [-14.58, 1.29, 16.55], [-10.54, 2.94, 17.08], [-11.27, 0.32, 17.1], [-13.84, 1.07, 18.3], [-12.88, 3.74, 18.37], [-10.59, 4.49, 19.57], [-11.33, 1.87, 19.59], [-14.58, 0.86, 20.12], [-12.15, 3.52, 20.12], [-12.97, 5.16, 20.66], [-13.7, 2.54, 20.67], [-11.41, 3.29, 21.88], [-10.45, 0.65, 21.94], [-13.02, 1.4, 23.15], [-13.76, 4.09, 23.16], [-12.13, 3.05, 23.65], [-0.02, 0.43, 23.67], [-10.53, 2.06, 24.28], [-11.28, 4.72, 24.36], [-14.03, 0.1, 25.47], [-12.72, 2.55, 25.66], [-10.16, 2.44, 26.99], [-10.48, 4.79, 28.01], [-13.93, 3.75, 26.44], [-11.58, 1.06, 26.95], [-12.17, 2.92, 29.17], [-12.81, 4.91, 27.38], [-12.39, 0.23, 29.74], [-5.84, 0.43, 42.84], [-5.84, 3.08, 42.85], [-0.72, 4.41, 41.81], [-3.68, 4.41, 41.82], [-2.19, 1.76, 41.8], [-4.68, 1.76, 40.74], [-14.29, 1.75, 40.74], [-2.2, 0.43, 39.37], [-2.2, 3.08, 39.37], [-14.33, 4.41, 39.37], [-4.64, 4.41, 39.37], [-14.24, 1.75, 37.93], [-4.73, 1.76, 37.94], [-2.19, 1.75, 37.02], [-3.68, 4.41, 36.89], [-0.71, 4.42, 36.89], [-5.84, 3.09, 35.85], [-5.84, 0.43, 35.86], [-0.71, 1.79, 34.8], [-3.68, 1.8, 34.83], [-2.21, 4.51, 34.68], [-4.75, 4.46, 33.73], [-14.25, 4.45, 33.75], [-2.21, 3.1, 32.4], [-2.14, 0.47, 32.25], [-14.33, 1.91, 32.27], [-4.64, 1.74, 32.36], [-14.31, 4.56, 30.9], [-4.55, 4.51, 30.86], [-2.15, 4.33, 29.81], [-3.47, 1.9, 29.95], [-0.7, 2.13, 29.79], [-13.13, 3.08, 42.84], [-13.13, 0.43, 42.85], [-8.01, 1.75, 41.81], [-10.96, 1.75, 41.82], [-9.48, 4.41, 41.8], [-11.97, 4.41, 40.74], [-7.0, 4.41, 40.74], [-9.48, 3.08, 39.37], [-9.49, 0.43, 39.37], [-7.04, 1.75, 39.37], [-11.93, 1.76, 39.37], [-6.95, 4.41, 37.93], [-12.02, 4.41, 37.94], [-9.48, 4.41, 37.02], [-10.97, 1.76, 36.89], [-8.0, 1.76, 36.89], [-13.13, 0.43, 35.85], [-13.13, 3.09, 35.86], [-8.0, 4.39, 34.85], [-10.98, 4.39, 34.86], [-9.51, 1.67, 34.73], [-12.06, 1.74, 33.77], [-6.96, 1.73, 33.82], [-9.46, 0.36, 32.38], [-9.52, 3.03, 32.44], [-7.06, 4.19, 32.37], [-11.93, 4.37, 32.38], [-7.11, 1.65, 31.12], [-11.91, 1.83, 31.0], [-9.5, 1.72, 30.03], [-10.72, 4.23, 29.96], [-8.04, 3.93, 29.85]], "relaxed_positions_A": [[-5.55, 2.33, 7.55], [-8.17, 3.16, 8.74], [-8.84, 0.51, 8.74], [-7.37, 4.76, 9.49], [-9.71, 2.14, 9.27], [-5.69, 3.79, 9.79], [-6.39, 1.12, 9.78], [-9.0, 1.93, 11.09], [-8.09, 4.59, 11.26], [-5.76, 0.05, 12.39], [-6.48, 2.74, 12.41], [-9.71, 1.72, 12.93], [-7.3, 4.38, 12.99], [-8.11, 0.71, 13.51], [-8.84, 3.4, 13.53], [-6.55, 4.15, 14.73], [-5.59, 1.51, 14.8], [-8.16, 2.26, 16.0], [-8.9, 4.95, 16.02], [-7.29, 3.95, 16.55], [-9.72, 1.29, 16.55], [-5.68, 2.94, 17.08], [-6.42, 0.32, 17.1], [-8.98, 1.07, 18.3], [-8.02, 3.74, 18.37], [-5.73, 4.49, 19.57], [-6.47, 1.87, 19.59], [-9.72, 0.86, 20.12], [-7.29, 3.52, 20.12], [-8.11, 5.16, 20.66], [-8.84, 2.54, 20.67], [-6.55, 3.29, 21.88], [-5.59, 0.65, 21.94], [-8.16, 1.4, 23.15], [-8.9, 4.09, 23.16], [-7.35, 3.07, 23.67], [-9.74, 0.4, 23.72], [-5.67, 2.27, 24.39], [-6.35, 4.69, 24.4], [-9.09, 0.15, 25.56], [-7.9, 2.96, 25.52], [-5.18, 2.29, 27.08], [-5.97, 4.83, 27.08], [-9.1, 3.85, 26.64], [-6.81, 1.26, 27.43], [-7.77, 3.04, 28.09], [-8.29, 5.35, 28.06], [-6.54, 0.2, 29.87], [-0.69, 2.33, 7.55], [-3.31, 3.16, 8.74], [-3.98, 0.51, 8.74], [-2.51, 4.76, 9.49], [-4.85, 2.14, 9.27], [-0.84, 3.79, 9.79], [-1.54, 1.12, 9.78], [-4.14, 1.93, 11.09], [-3.23, 4.59, 11.26], [-0.9, 0.05, 12.39], [-1.62, 2.74, 12.41], [-4.85, 1.72, 12.93], [-2.44, 4.38, 12.99], [-3.25, 0.71, 13.51], [-3.99, 3.4, 13.53], [-1.69, 4.15, 14.73], [-0.74, 1.51, 14.8], [-3.3, 2.26, 16.0], [-4.04, 4.95, 16.02], [-2.43, 3.95, 16.55], [-4.86, 1.29, 16.55], [-0.82, 2.94, 17.08], [-1.56, 0.32, 17.1], [-4.12, 1.07, 18.3], [-3.17, 3.74, 18.37], [-0.87, 4.49, 19.57], [-1.61, 1.87, 19.59], [-4.86, 0.86, 20.12], [-2.43, 3.52, 20.12], [-3.25, 5.16, 20.66], [-3.99, 2.54, 20.67], [-1.69, 3.29, 21.88], [-0.74, 0.65, 21.94], [-3.3, 1.4, 23.15], [-4.04, 4.09, 23.16], [-2.45, 3.08, 23.72], [-4.86, 0.49, 23.71], [-0.84, 2.18, 24.47], [-1.62, 4.77, 24.29], [-4.1, 0.19, 25.46], [-3.19, 2.97, 25.6], [-14.71, 2.52, 27.93], [-2.15, 4.92, 28.07], [-5.02, 3.7, 25.74], [-2.72, 1.78, 27.58], [-5.45, 2.91, 29.56], [-4.45, 0.25, 29.07], [-14.42, 0.2, 29.27], [-10.4, 2.33, 7.55], [-13.02, 3.16, 8.74], [-13.7, 0.51, 8.74], [-12.23, 4.76, 9.49], [-14.57, 2.14, 9.27], [-10.55, 3.79, 9.79], [-11.25, 1.12, 9.78], [-13.86, 1.93, 11.09], [-12.95, 4.59, 11.26], [-10.62, 0.05, 12.39], [-11.34, 2.74, 12.41], [-14.57, 1.72, 12.93], [-12.16, 4.38, 12.99], [-12.97, 0.71, 13.51], [-13.7, 3.4, 13.53], [-11.41, 4.15, 14.73], [-10.45, 1.51, 14.8], [-13.02, 2.26, 16.0], [-13.76, 4.95, 16.02], [-12.15, 3.95, 16.55], [-14.58, 1.29, 16.55], [-10.54, 2.94, 17.08], [-11.27, 0.32, 17.1], [-13.84, 1.07, 18.3], [-12.88, 3.74, 18.37], [-10.59, 4.49, 19.57], [-11.33, 1.87, 19.59], [-14.58, 0.86, 20.12], [-12.15, 3.52, 20.12], [-12.97, 5.16, 20.66], [-13.7, 2.54, 20.67], [-11.41, 3.29, 21.88], [-10.45, 0.65, 21.94], [-13.02, 1.4, 23.15], [-13.76, 4.09, 23.16], [-12.16, 3.04, 23.68], [-0.06, 0.45, 23.7], [-10.56, 2.05, 24.27], [-11.3, 4.66, 24.4], [-14.12, 0.07, 25.49], [-12.81, 2.5, 25.62], [-10.32, 2.41, 26.95], [-10.57, 4.79, 27.94], [-14.12, 3.62, 26.38], [-11.72, 1.0, 26.86], [-12.45, 3.3, 29.32], [-12.94, 4.77, 27.31], [-12.18, 0.73, 29.39], [-5.93, 0.42, 42.86], [-5.92, 3.07, 42.86], [-0.81, 4.39, 41.83], [-3.76, 4.39, 41.83], [-2.28, 1.74, 41.82], [-4.77, 1.74, 40.76], [-14.37, 1.74, 40.76], [-2.28, 0.42, 39.39], [-2.28, 3.07, 39.39], [-14.42, 4.39, 39.39], [-4.73, 4.4, 39.39], [-14.33, 1.74, 37.95], [-4.81, 1.75, 37.95], [-2.28, 1.74, 37.04], [-3.77, 4.4, 36.91], [-0.8, 4.41, 36.91], [-5.93, 3.07, 35.87], [-5.93, 0.42, 35.88], [-0.79, 1.77, 34.81], [-3.77, 1.76, 34.84], [-2.29, 4.47, 34.7], [-4.81, 4.43, 33.75], [-14.33, 4.36, 33.77], [-2.23, 2.99, 32.43], [-2.28, 0.34, 32.23], [-14.42, 1.66, 32.29], [-4.67, 1.69, 32.36], [-14.38, 4.23, 30.9], [-4.7, 4.47, 30.87], [-2.23, 4.17, 29.87], [-3.59, 1.88, 29.91], [-0.82, 1.95, 29.8], [-13.21, 3.07, 42.86], [-13.21, 0.41, 42.86], [-8.1, 1.74, 41.83], [-11.05, 1.74, 41.83], [-9.57, 4.4, 41.82], [-12.06, 4.4, 40.76], [-7.08, 4.39, 40.76], [-9.57, 3.07, 39.39], [-9.57, 0.41, 39.39], [-7.13, 1.74, 39.39], [-12.02, 1.74, 39.39], [-7.04, 4.4, 37.95], [-12.1, 4.4, 37.95], [-9.57, 4.39, 37.04], [-11.06, 1.74, 36.91], [-8.09, 1.75, 36.91], [-13.22, 0.42, 35.87], [-13.22, 3.07, 35.88], [-8.08, 4.41, 34.86], [-11.07, 4.41, 34.86], [-9.57, 1.73, 34.75], [-12.11, 1.76, 33.8], [-7.04, 1.75, 33.78], [-9.54, 0.47, 32.41], [-9.61, 3.14, 32.49], [-7.18, 4.33, 32.39], [-12.0, 4.53, 32.37], [-7.1, 1.9, 31.04], [-12.01, 2.0, 30.97], [-9.53, 1.89, 30.1], [-10.88, 4.51, 29.96], [-8.19, 4.17, 29.88]], "largest_force_eV_per_A": 0.077}, "notes_on_the_results": {"warnings": ["MgPdF₆'s bare levels, and so the dipole, are those of its partly filled plane, and may be far from a real surface's. So may the line-up, where the crystals hardly bond.", "The joined cell has rearranged, moving an atom of F in MgPdF₆ by 3.1 Å, and another search could end elsewhere.", "The crystals have begun to react or mix, and the values include that. These atoms have lost at least half of their shortest bonds to their own crystal, and are bonded to the other: 7 F of MgPdF₆ (from Pd to Ta), 1 F of MgPdF₆ (from Mg to Ge) and 1 Pd of MgPdF₆ (from F to Ta)."]}, "run_times": ["structure search with the learned potential PET-MAD and D3 (208 atoms): 806 s on 16 vCPUs (AMD EPYC).", "r²SCAN+rVV10 potentials and edges of a bulk crystal in our DFT code (8 atoms): 14 s on 16 vCPUs (Intel Xeon).", "HSE06 band edges of a bulk crystal in our DFT code (8 atoms): 21 s on 16 vCPUs (Intel Xeon).", "r²SCAN+rVV10 relaxation of a slab in our DFT code, 7 runs (64 to 208 atoms): 160 to 4,114 s each on 16 vCPUs (AMD EPYC, Intel Xeon).", "r²SCAN+rVV10 single point of a slab in our DFT code, 5 runs (64 to 208 atoms): 54 to 691 s each on 16 vCPUs (AMD EPYC, Intel Xeon)."]}